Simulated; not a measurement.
{"formula": "LaYRu4P4", "space_group": "P4/mmm", "property": "plasma frequency and Fermi velocity", "method": {"name": "r²SCAN", "program": "The DFT code and BoltzTraP2 26.3.1", "known_error": "In our tests on 28 metals, its plasma frequencies missed the measured ones by 13% in the median and were mostly too high, most of all in the magnets Fe and FeSn, at 1.7 and 2.6 times the measured."}, "notes": ["BoltzTraP2 interpolated the bands from 765 irreducible k-points. The sums over the Fermi surface are at 300 K, without spin–orbit coupling. The plasma frequency is Drude's, unscreened. All electrons are taken to have one mean free path λ, which isn't calculated. Correlations that make electrons heavier are left out."], "structure": {"cell": {"a": 4.028, "c": 10.289}, "sites": [["La", "1a", 0, 0, 0], ["Y", "1d", 0.5, 0.5, 0.5], ["Ru", "4i", 0, 0.5, 0.2688], ["P", "2g", 0, 0, 0.3807], ["P", "2h", 0.5, 0.5, 0.1544]], "relaxed_in": "r²SCAN", "starting_structure": "a guess, made by putting other elements into another crystal's structure, and relaxing or resizing it with learned potentials"}, "values": {"plasma_frequency_eV": 4.15, "rms_fermi_velocity_1e5_m_per_s": 5.49, "resistivity_times_mean_free_path_1e-16_ohm_m2": 16.5, "lowest_plasma_frequency_eV": 3.83, "highest_plasma_frequency_eV": 4.72, "resistivity_times_mean_free_path_along_best_axis_1e-16_ohm_m2": 12.7, "resistivity_times_mean_free_path_along_worst_axis_1e-16_ohm_m2": 19.5}, "ground_state": {"method": "r²SCAN", "program": "dft", "energy_above_hull_meV_per_atom": 0, "magnetic_order": "none"}, "notes_on_the_results": {"notes": ["The plasma frequency is 3.83 eV in the ab plane and 4.72 along c, with a root mean square of 4.15. On their own k-mesh, these sums have 0.36 states per eV and atom at the Fermi level.", "The resistivity times λ is 19.5 × 10⁻¹⁶ Ω m² in the ab plane and 12.7 along c, with a harmonic mean of 16.5."]}, "run_times": {"this_property": ["r²SCAN single point with band energies (10 atoms, 256 k-points, bands at 56 k-points): 15 s on 4 vCPUs (AMD EPYC).", "r²SCAN single point with band energies, 6 runs (10 atoms, 256 k-points): from 10 s (bands at 135 k-points) to 21 s (bands at 765 k-points) on 16 vCPUs (AMD EPYC), summing to 92 s.", "BoltzTraP2, band interpolation and Boltzmann transport, 4 runs (10 atoms, 5 bands): from 3 s (56 irreducible k-points) to 7 s (765 irreducible k-points) on 4 vCPUs (Intel Xeon), summing to 18 s.", "Together these used 27 vCPU-minutes."]}}